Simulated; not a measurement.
{"title": "H dissolved in NiAl, between its sites and at its vacancies", "series": ["H in intermetallic compounds, at vacancies", "H in intermetallic compounds, between the sites", "Light impurities in NiAl, at Al vacancies", "Light impurities in NiAl, at Ni vacancies", "Light impurities in NiAl, between the sites"], "method": "Plane-wave PAW DFT in VASP 6.6.1, in a neutral periodic cell of the ideal crystal, of fixed size, with no spin–orbit coupling. The supercells have no spin, though PBEsol tested the guest's main structures for a moment. The learned potentials PET-OMat-S 1.0 and PET-MAD-S 1.6 proposed structures and shaped the optimiser's steps, and give none of the values. r²SCAN relaxed them with quicker settings: a coarse 2×2×2 k-mesh, a smearing of 0.2 eV, a cutoff of 400 eV, and softer PAW datasets, some with fewer semicore shells. Those also gave the guest's force constants, by central differences with the host held still. Its final energies are single points at 500 eV, with the recommended or harder datasets, on a 5×5×5 mesh in the coarse mesh's density (Harris's energy), extrapolated from a smearing of 0.1 eV to none. For those each structure was given any symmetry that it had within 0.1 Å, and stretched to those datasets' lattice, which was relaxed at 800 eV. r²SCAN+rVV10, PBEsol and RPBE gave single points at those structures on the coarse mesh, stretched to each one's own lattice (for r²SCAN+rVV10 only to first order, by the pressure), and take r²SCAN's correction for the mesh and its force constants. Each relaxed its own gases and elements.", "search": "Each potential relaxed the guest from starts all over the crystal and within 2.8 Å of each vacancy, and shook the lowest forms. Forms with a neighbour of another element in the vacancy, and the guest at that neighbour's site, were also sought. r²SCAN screened the unlike low ones by single points, and relaxed the likeliest. A lower form can be missed, and the guest meets no other defect or guest. Twenty random cases were searched again, harder and from another seed but with the same potentials. They gave no lower interstitial, and one trap that was 0.04 eV lower. ", "definitions": "A solution energy is that of putting one guest atom in the crystal, in the lowest form found, and is positive where that costs energy. It's static unless it has the zero-point energies, of the guest and the gas alone. At a vacancy the guest may take the empty site or lie beside it, and the removed atom joins its own pure element (face-centred cubic Al; face-centred cubic Ni), so those energies are lower in a crystal that is poor in that element, and the sites are not for one equilibrium. A binding energy is that gained when an interstitial guest meets a vacancy that is already there. A solubility is the guests per host atom in equilibrium with 1 bar of each named gas, for an ideal gas and guests that don't meet. Above about −2 it only says how far the guest's activity must fall for the solution to be dilute, and any compound that the guest forms with the host would cap it. Values at a temperature count the guest's own harmonic vibrations and its equivalent places, but not the host's vibrations, expansion, melting or changes of phase, which can be worth a decade or two. A relaxation volume is the defect's swelling of the crystal at a fixed shape: the rise in the cell's pressure times its volume, over the bulk modulus for an even scaling of the perfect crystal. A free crystal's can differ much where the crystal is anisotropic or its atoms shift under pressure, and a small one even in sign. The strain energy is roughly what the even swelling would release, and hasn't been taken off.", "known_errors": "We found no sound measurement for this sort of guest and host, so these values are unchecked. In tests, a still finer mesh moved solution and binding energies by up to 0.07 eV (6%) in eight cases, harder datasets at 600 eV by up to 0.04 eV (1%) in six, and a self-consistent density moved five solution energies by up to 0.03 eV (1%). Seventeen metals' vacancies were within 3% of a second program's. The fine mesh's own correction can be 0.6 eV (20 to 60%), so the other methods, which borrow it, aren't wholly independent. The cell's size wasn't tested. Relaxation volumes come from the coarse mesh, and were up to 12% off for five interstitials, and probably about 20% for copper's vacancy, though one doubtful test gave 50%.", "host": {"name": "NiAl", "structure": "CsCl type", "space_group": "Pm-3m (221)", "r²SCAN lattice constants, Å": [2.862, 2.862, 2.862], "r²SCAN bulk modulus, under a uniform stretch with no relaxation, GPa": 180, "supercell": "108 sites, about 12 Å or more from their images", "formation energy, eV per atom": {"r²SCAN": -0.69, "r²SCAN+rVV10": -0.69, "PBEsol": -0.68, "RPBE": -0.64}, "r²SCAN mean Bader charges, e": {"Ni": -1.88, "Al": 1.88}}, "forms": {"as an interstitial": {"solution energy, eV": {"from H₂ gas": {"static": {"r²SCAN": 0.75, "r²SCAN+rVV10": 0.72, "PBEsol": 0.53, "RPBE": 0.83}, "with zero-point energies": {"r²SCAN": 0.81, "r²SCAN+rVV10": 0.77, "PBEsol": 0.59, "RPBE": 0.89}}}, "agreement": "r²SCAN, r²SCAN+rVV10, PBEsol and RPBE put the static solution energy from H₂ gas from 0.53 to 0.83 eV, a spread of 40% of r²SCAN's value.", "log₁₀ of the solubility in this form": {"under H₂": {"100 °C": {"r²SCAN": -13.5, "r²SCAN+rVV10": -13.0, "PBEsol": -10.5, "RPBE": -14.6}, "400 °C": {"r²SCAN": -8.9, "r²SCAN+rVV10": -8.6, "PBEsol": -7.2, "RPBE": -9.5}, "800 °C": {"r²SCAN": -6.7, "r²SCAN+rVV10": -6.6, "PBEsol": -5.7, "RPBE": -7.1}}}, "r²SCAN's lowest form": {"form": "The guest lies 1.43 Å from the nearest site, which is one of Ni.", "guest's nearest atoms' distances, Å": {"Ni": [1.57, 1.57]}, "guest's Bader charge, e": -0.62, "guest's Bader volume, Å³": 4.4, "quanta of the guest's vibrations, meV": [83, 83, 218], "relaxation volume, Å³": 3.3, "strain energy of the fixed cell, eV": 0.0, "atoms around the guest (x y z from it, Å)": "Ni 0.00 0.00 1.57; Ni 0.00 0.00 -1.57; Al -1.46 -1.46 0.00; Al 1.46 1.46 0.00; Al -1.46 1.46 0.00; Al 1.46 -1.46 0.00; Ni -2.85 0.00 -1.43; Ni 0.00 -2.85 -1.43; Ni -2.85 0.00 1.43; Ni 0.00 -2.85 1.43; Ni 2.85 0.00 -1.43; Ni 0.00 2.85 -1.43; Ni 2.85 0.00 1.43; Ni 0.00 2.85 1.43"}}, "at the Al vacancy": {"lone vacancy's formation energy, eV": {"r²SCAN": 2.31, "r²SCAN+rVV10": 2.35, "PBEsol": 2.21, "RPBE": 2.06}, "solution energy, with the making of the vacancy, eV": {"from H₂ gas": {"static": {"r²SCAN": 2.36, "r²SCAN+rVV10": 2.36, "PBEsol": 2.1, "RPBE": 2.27}, "with zero-point energies": {"r²SCAN": 2.43, "r²SCAN+rVV10": 2.43, "PBEsol": 2.17, "RPBE": 2.35}}}, "binding energy, eV": {"static": {"r²SCAN": 0.7, "r²SCAN+rVV10": 0.71, "PBEsol": 0.64, "RPBE": 0.62}, "with zero-point energies": {"r²SCAN": 0.69, "r²SCAN+rVV10": 0.7, "PBEsol": 0.63, "RPBE": 0.61}}, "agreement": "r²SCAN, r²SCAN+rVV10, PBEsol and RPBE put the static binding energy from 0.62 to 0.71 eV, a spread of 13% of r²SCAN's value.", "log₁₀ of the vacancies per host atom that would trap half of the guests": {"100 °C": {"r²SCAN": -9.6, "r²SCAN+rVV10": -9.6, "PBEsol": -8.7, "RPBE": -8.5}, "400 °C": {"r²SCAN": -5.4, "r²SCAN+rVV10": -5.4, "PBEsol": -4.9, "RPBE": -4.7}, "800 °C": {"r²SCAN": -3.4, "r²SCAN+rVV10": -3.4, "PBEsol": -3.1, "RPBE": -3.0}}, "the lone vacancy, in r²SCAN": "Its lowest form found isn't the plain one. Site with no atom of its own within 0.7 Å: Ni (2.5 Å from the emptied site). An atom of Ni (0.1 Å from the emptied site) stands on a site of Al.", "in r²SCAN": {"form": "The guest lies 1.39 Å from the nearest site, which is one of Ni. Site with no atom of its own within 0.7 Å: Ni (1.4 Å from the guest). An atom of Ni (1.6 Å from the guest) stands on a site of Al.", "guest's nearest atoms' distances, Å": {"Ni": [1.59, 1.63], "Al": [2.01, 2.01]}, "guest's Bader charge, e": -0.49, "guest's Bader volume, Å³": 5.0, "quanta of the guest's vibrations, meV": [107, 145, 157], "relaxation volume, Å³": -4.3, "strain energy of the fixed cell, eV": 0.01, "atoms around the guest (x y z from it, Å)": "Ni -0.04 -1.13 1.13; Ni -1.57 0.31 -0.31; Al -0.07 -1.17 -1.63; Al -0.07 1.63 1.17; Al -0.08 1.72 -1.72; Ni 1.36 -2.68 -0.32; Ni 1.36 0.32 2.68; Al 2.61 -1.12 1.12; Ni -1.54 -2.62 -0.29; Ni -1.54 0.29 2.62; Al -2.88 -1.16 1.16; Al 2.74 -1.14 -1.68; Al 2.74 1.68 1.14; Ni 1.32 0.26 -3.16; Ni 1.32 3.16 -0.26; Ni -1.50 0.26 -3.11; Ni -1.50 3.11 -0.26"}}, "at the Ni vacancy": {"lone vacancy's formation energy, eV": {"r²SCAN": 1.12, "r²SCAN+rVV10": 1.15, "PBEsol": 1.15, "RPBE": 1.06}, "solution energy, with the making of the vacancy, eV": {"from H₂ gas": {"static": {"r²SCAN": 1.49, "r²SCAN+rVV10": 1.48, "PBEsol": 1.34, "RPBE": 1.56}, "with zero-point energies": {"r²SCAN": 1.54, "r²SCAN+rVV10": 1.54, "PBEsol": 1.4, "RPBE": 1.62}}}, "binding energy, eV": {"static": {"r²SCAN": 0.38, "r²SCAN+rVV10": 0.39, "PBEsol": 0.33, "RPBE": 0.34}, "with zero-point energies": {"r²SCAN": 0.38, "r²SCAN+rVV10": 0.39, "PBEsol": 0.33, "RPBE": 0.34}}, "agreement": "r²SCAN, r²SCAN+rVV10, PBEsol and RPBE put the static binding energy from 0.33 to 0.39 eV, a spread of 16% of r²SCAN's value.", "log₁₀ of the vacancies per host atom that would trap half of the guests": {"100 °C": {"r²SCAN": -5.7, "r²SCAN+rVV10": -5.8, "PBEsol": -5.1, "RPBE": -5.2}, "400 °C": {"r²SCAN": -3.4, "r²SCAN+rVV10": -3.4, "PBEsol": -3.0, "RPBE": -3.1}, "800 °C": {"r²SCAN": -2.3, "r²SCAN+rVV10": -2.4, "PBEsol": -2.1, "RPBE": -2.1}}, "in r²SCAN": {"form": "The guest lies 1.3 Å from the nearest site, which is one of Ni. Site with no atom of its own within 0.7 Å: Ni (1.3 Å from the guest).", "guest's nearest atoms' distances, Å": {"Ni": [1.55]}, "guest's Bader charge, e": -0.68, "guest's Bader volume, Å³": 6.1, "quanta of the guest's vibrations, meV": [95, 95, 193], "relaxation volume, Å³": -1.0, "strain energy of the fixed cell, eV": 0.0, "atoms around the guest (x y z from it, Å)": "Ni 0.00 -1.55 0.00; Al 1.44 -0.11 1.44; Al -1.44 -0.11 -1.44; Al -1.44 -0.11 1.44; Al 1.44 -0.11 -1.44; Ni 0.00 1.29 2.91; Ni -2.91 1.29 0.00; Ni 2.91 1.29 0.00; Ni 0.00 1.29 -2.91; Ni 0.00 -1.54 -2.86; Ni 2.86 -1.54 0.00; Ni -2.86 -1.54 0.00; Ni 0.00 -1.54 2.86; Al -1.40 2.69 1.40; Al 1.40 2.69 -1.40; Al 1.40 2.69 1.40; Al -1.40 2.69 -1.40"}}}, "run_times": ["a perfect crystal, relaxed in r²SCAN in VASP, 4 runs (1 to 2 atoms): 49 to 99 s each on 32 vCPUs (AMD EPYC).", "a perfect crystal, relaxed in PBEsol in VASP, 3 runs (1 to 2 atoms): 27 to 43 s each on 32 vCPUs (AMD EPYC, Intel Xeon).", "a perfect crystal, relaxed in RPBE in VASP, 3 runs (1 to 2 atoms): 27 to 74 s each on 32 vCPUs (AMD EPYC, Intel Xeon).", "a perfect crystal, relaxed in r²SCAN+rVV10 in VASP, 3 runs (1 to 2 atoms): 52 to 110 s each on 32 vCPUs (AMD EPYC, Intel Xeon).", "a reference gas, relaxed in r²SCAN in VASP, with its vibrations (2 atoms): 197 s on 16 vCPUs (AMD EPYC).", "a reference gas, relaxed in PBEsol in VASP, with its vibrations (2 atoms): 195 s on 16 vCPUs (AMD EPYC).", "a reference gas, relaxed in RPBE in VASP, with its vibrations (2 atoms): 90 s on 16 vCPUs (AMD EPYC).", "a reference gas, relaxed in r²SCAN+rVV10 in VASP, with its vibrations (2 atoms): 550 s on 16 vCPUs (AMD EPYC).", "single points in r²SCAN and r²SCAN+rVV10 in VASP, with Bader charges by critic2, and r²SCAN's levels on the fine mesh, 7 runs (107 to 109 atoms): 1,374 to 5,258 s each on 32 vCPUs (AMD EPYC, Intel Xeon).", "a PBEsol single point in VASP, on the coarse mesh, 7 runs (107 to 109 atoms): 462 to 1,124 s each on 16 vCPUs (AMD EPYC, Intel Xeon).", "a RPBE single point in VASP, on the coarse mesh, 7 runs (107 to 109 atoms): 501 to 979 s each on 16 vCPUs (AMD EPYC, Intel Xeon).", "a search for forms and paths with the learned potential PET-OMat-S 1.0, which only proposes structures (109 atoms): 292 s on 8 vCPUs (AMD EPYC).", "a search for forms and paths with the learned potential PET-MAD-S 1.6, which only proposes structures (109 atoms): 396 s on 8 vCPUs (AMD EPYC).", "the choice of the next runs, with any further paths from the learned potential PET-OMat-S 1.0, 3 runs: 2 s each on 4 vCPUs (AMD EPYC, Intel Xeon).", "a r²SCAN single point in VASP, to screen a proposed structure, 15 runs (107 to 109 atoms): 484 to 1,123 s each on 16 vCPUs (AMD EPYC, Intel Xeon).", "a r²SCAN relaxation in VASP, with the guest's force constants, 3 runs (108 to 109 atoms): 1,050 to 1,708 s each on 32 vCPUs (AMD EPYC, Intel Xeon).", "a r²SCAN search for a saddle in VASP, with the guest's force constants and a descent to its ends (109 atoms): 3,165 s on 32 vCPUs (AMD EPYC).", "PBEsol single points in VASP, with and without spin, 4 runs (108 to 109 atoms): 1,113 to 1,899 s each on 16 vCPUs (AMD EPYC, Intel Xeon).", "a search for single sites' forms with the learned potential PET-MAD-S 1.6, which only proposes structures, 2 runs (107 atoms): 246 to 371 s each on 4 vCPUs (AMD EPYC).", "a search for single sites' forms with the learned potential PET-OMat-S 1.0, which only proposes structures, 2 runs (107 atoms): 236 to 317 s each on 4 vCPUs (AMD EPYC).", "a r²SCAN relaxation in VASP, 2 runs (107 atoms): 1,258 to 2,223 s each on 32 vCPUs (AMD EPYC).", "a search for the guest's forms at a vacancy with the learned potential PET-OMat-S 1.0, which only proposes structures, 4 runs (108 atoms): 96 to 228 s each on 8 vCPUs (AMD EPYC, Intel Xeon).", "a search for the guest's forms at a vacancy with the learned potential PET-MAD-S 1.6, which only proposes structures, 2 runs (108 atoms): 117 to 277 s each on 8 vCPUs (AMD EPYC, Intel Xeon)."]}